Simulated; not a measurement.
{"reaction": "RhCl3 + AlH(CH3)2 → RhHCl2 + Al(CH3)2Cl", "what": "Exchange of ligands in the gas: Cl on Rh changes places with H on the Al of AlH(CH3)2.", "about": "One reaction of two uncharged molecules in the gas. The first is a precursor for atomic layer or chemical vapour deposition, a fragment of one or the product of its earlier exchanges, and the other a co-reactant, etchant, by-product or radical that it may meet. Such reactions run where doses overlap, and are only analogues of those on a surface. The reaction was listed by rule, so the same pair may react faster in another way, and its molecules may never have been made. Each is taken as a monomer, though some, such as BH3 and many of Al's, dimerise. Formulas show which atoms are joined, and no multiple bonds.", "method": {"program": "PySCF 2.15.1, in Gaussian basis sets with density fitting. Elements beyond Kr have scalar-relativistic core potentials, and lighter ones no relativity.", "search": "The learned potential OrbMol-v2 searched each molecule's shapes, conformers and spins. It sought the path from random guesses with the bonds half made, and by drawing the free molecules together, and followed each saddle down on both sides. Isomers of one complex are taken to interconvert freely.", "structures": "The lowest few forms of each molecule and the lowest path's saddles were relaxed in ωB97X-D3(BJ), in def2-TZVP with def2-SVP on C and H. So were that path's intermediates, and the reactants' complex and the deepest one where the potential binds them by over 34 kJ/mol, in one whole spin. That functional also gave the harmonic vibrations (by finite differences), the dipoles, the Mayer bond orders and the Hirshfeld charges, whose free atoms are spherical, spin-restricted Hartree–Fock ones.", "energies": "Single points on those structures in def2-TZVPD, with no counterpoise correction. ωB97M-V is the main method, and each molecule has the spin that is lowest in it. Open shells are unrestricted, and so is a singlet saddle, pair's complex or molecule with a partly filled d shell, where ωB97X-D3(BJ) finds that lower. Those states were tested for stability only in that functional, from which the others start. The d⁰ molecules of Cr, Ru and Os were tested too, unless a doubt says otherwise, but are taken as open shells only where all four functionals prefer that by 8 kJ/mol or more, since exact exchange favours it. Other singlet molecules are restricted and untested. r²SCAN has no exact exchange, and usually puts barriers too low. Spin–orbit coupling is left out, but for the levels of free O, OH and halogen atoms, which are from separate first-order PBE0 runs in our DFT code.", "CCSD(T)": "On restricted Hartree–Fock orbitals with a frozen core, in def2-TZVPP, plus MP2's change on going to def2-QZVPP. It isn't extrapolated to a complete basis. Transition metals' outer s and p shells, and the d shells of Ga to Br and In to I, are correlated in these valence bases with no counterpoise correction, which overbinds their saddles and complexes (by up to 26 kJ/mol, or 39%, in a few tests in MP2).", "thermal_terms": "Ideal gases at 1 bar, of rigid rotors with unscaled harmonic vibrations, each in one conformer. The entropy of modes under about 100 cm⁻¹ is damped by Grimme's formula. All the methods share these terms.", "rates": "Transition-state theory from the free reactants over each saddle, with Eckart's tunnelling. That is in series with their meeting, as hard spheres 5 Å across, and with the products' parting, by detailed balance with such a meeting (or for a single product, with its falling apart at kT/h). They're forward rates, in the limit of high pressure, with any complex in a steady state. An error of 10 kJ/mol changes one eightfold at 300 °C. The shared entropies' error can be tenfold too, and isn't in the spread."}, "known_errors": ["Against measurements on small molecules, ωB97M-V missed three of our five marks. Its reaction enthalpies are off by 7 kJ/mol on average (8%) in 27 cases with no transition metal, which passed, and by 20 (24%) in 14 with one, which missed. Its 16 rates of abstraction are off threefold on average, which passed. Its 12 other rates are off twentyfold, and their changes between like cases by 106%, which missed. The worst are its only two of transition metals: Ti(NMe2)4 with NH3 is ten million times too slow, for no known reason, and Fe(CO)4 with H2, which changes spin, 20,000 times too fast. Its 20 activation energies are off by 7 kJ/mol (42%), which missed. In that order CCSD(T), which lacks that Ti case, is off by 6%, 16%, elevenfold, eightfold and 21%. Four more cases have no calculated rate. Nearly all the rates are of silanes and germanes, and none is of Mo, W, Ru, Rh or Ir, nor of an exchange between centres, a silylation, an addition to an oxo or a transfer of O.", "In 47 random cases with a rate, most of them small, a separate search from other random starts gave one over ten times higher in 1 (2%), by 300,000 times, and over ten times lower in 2.", "DFT refines only the potential's lowest saddle for a stage, unless that fails. "], "molecules": {"RhCl3": {"spin": "singlet", "other_spins_over_it_kJ_mol": {"triplet": {"ωB97M-V": 8.6, "PW6B95-D3(BJ)": -3.1, "PBE0-D3(BJ)": -10.5, "r²SCAN-D4": -22.6}, "quintet": {"ωB97M-V": 30.4, "PW6B95-D3(BJ)": 22.2, "PBE0-D3(BJ)": 11.1, "r²SCAN-D4": -10.9}}, "reacting_bonds": ["Rh–Cl 2.16 Å, order 1.09"], "charges_e": ["Rh +0.47"], "dipole_D": 2.44, "symmetry_number": 3}, "AlH(CH3)2": {"spin": "singlet", "reacting_bonds": ["Al–H 1.59 Å, order 0.94"], "charges_e": ["Al +0.55"], "dipole_D": 0.75, "symmetry_number": 2}, "RhHCl2": {"spin": "triplet", "other_spins_over_it_kJ_mol": {"singlet": {"ωB97M-V": 7.8, "PW6B95-D3(BJ)": 12.0, "PBE0-D3(BJ)": 18.5, "r²SCAN-D4": 26.8}}, "reacting_bonds": ["Rh–H 1.51 Å, order 0.94"], "charges_e": ["Rh +0.44"], "dipole_D": 0.22, "symmetry_number": 1}, "Al(CH3)2Cl": {"spin": "singlet", "reacting_bonds": ["Al–Cl 2.11 Å, order 1.14"], "charges_e": ["Al +0.58"], "dipole_D": 2.18, "symmetry_number": 2}}, "reaction_enthalpy_at_298_K_kJ_mol": {"ωB97M-V": -195.6, "PW6B95-D3(BJ)": -188.7, "PBE0-D3(BJ)": -197.9, "r²SCAN-D4": -198.1, "CCSD(T)": -192.1, "range": "9.4 kJ/mol, 5% of their mean size", "signs": "agree"}, "of_which_zero_point_kJ_mol": 1.5, "reaction_entropy_at_298_K_J_mol_K": 16.8, "ωB97M-V_reaction_free_energy_at_1_bar_kJ_mol": {"100 °C": -201.9, "200 °C": -203.6, "300 °C": -205.4, "400 °C": -207.2}, "paths": [{"whole_spin": "singlet", "tries": 64, "path": "The lowest found. A lower one may exist.", "stages": [{"no_barrier": "On the potential the free reactants can fall together into the products' complex with no barrier. ωB97X-D3(BJ) single points at 23 places on that approach, from +3 to -382 kJ/mol over those molecules in their lowest spins, show none over 4 kJ/mol, though one between two of them wouldn't show, and that functional and basis tend to bind more than ωB97M-V does."}], "lowest_complexes_found": [{"what": "the products' complex", "enthalpy_over_the_free_reactants_at_298_K_kJ_mol": {"ωB97M-V": -413.5, "PW6B95-D3(BJ)": -408.2, "PBE0-D3(BJ)": -409.2, "r²SCAN-D4": -408.2, "range": "5.3 kJ/mol, 1% of their mean size", "signs": "agree"}, "entropy_at_298_K_J_mol_K": -194.4, "parting": ["Rh–Cl 2.71 Å, order 0.29", "Al–H 3.51 Å, order 0.00"], "forming": ["Rh–H 1.50 Å, order 0.93", "Al–Cl 2.14 Å, order 0.95"], "other_bonds_between_the_two": ["Rh–Al 2.48 Å, order 0.32", "Rh–C 2.04 Å, order 0.94", "Cl–Al 2.19 Å, order 0.76"], "charge_on_the_first_reactants_atoms_e": -0.27}]}, {"whole_spin": "triplet", "tries": 64, "path": "The lowest found. A lower one may exist.", "stages": [{"no_barrier": "On the potential the free reactants can fall together into the products' complex with no barrier. ωB97X-D3(BJ) single points at 21 places on that approach, from -23 to -342 kJ/mol over those molecules in their lowest spins, show none over 4 kJ/mol, though one between two of them wouldn't show, and that functional and basis tend to bind more than ωB97M-V does."}]}], "rates": {"whole_spin": "singlet", "no_saddle": "The methods enter only by the reaction's free energy, so their agreement says nothing of the rate's error.", "°C": [100, 200, 300, 400], "log10_rate_constant_cm3_per_molecule_and_s": {"hard spheres": [-9.5, -9.4, -9.4, -9.4]}, "ωB97M-V_log10_chance_per_collision": [0.0, 0.0, 0.0, 0.0], "ωB97M-V_limited_at_300_°C_by": "the reactants' meeting, so this is only a ceiling, and the need to line up can make the real rate far lower"}, "doubts": ["Some of these results are doubtful; see the notes after them."], "notes_on_the_results": {"doubts": ["RhCl3 is lower as a triplet in PW6B95-D3(BJ) (3 kJ/mol) and PBE0-D3(BJ) (10 kJ/mol) and r²SCAN-D4 (23 kJ/mol), but every method's values are for the singlet.", "RhCl3 is lower as a quintet in r²SCAN-D4 (11 kJ/mol), but every method's values are for the singlet.", "CCSD(T) is unsure for RhHCl2, whose T1 diagnostic is 0.063.", "The rate is the singlet path's, which the products in their lowest spins can reach only by a change of spin. That crossing wasn't calculated, and can make it far slower, unless they can first form in that spin at little cost.", "At 100 °C and 1 bar a complex's free energy in ωB97M-V is 140 kJ/mol under both the free reactants' and the products'. So once collisions have cooled it the pair can be held there, and the products may come far more slowly than this rate, which counts only free reactants."]}, "run_times": ["search over shapes, conformers and spins, with the learned potential OrbMol-v2, 4 runs (4 to 10 atoms): 15 to 28 s each on 4 vCPUs (AMD EPYC).", "ωB97X-D3(BJ) relaxations and vibrations, and single points in four functionals, in PySCF, 2 runs (4 atoms): 741 to 2,170 s each on 16 vCPUs (AMD EPYC, Intel Xeon).", "ωB97X-D3(BJ) relaxations and vibrations, and single points in four functionals, in PySCF, 2 runs (10 atoms): 106 to 141 s each on 4 vCPUs (AMD EPYC).", "search for a reaction's path, with the learned potential OrbMol-v2, 2 runs (14 atoms): 239 to 359 s each on 16 vCPUs (AMD EPYC).", "ωB97X-D3(BJ) single points along a path, in PySCF, 2 runs (14 atoms): 1,142 to 4,083 s each on 8 vCPUs (AMD EPYC).", "ωB97X-D3(BJ) relaxation of a complex, its vibrations, and single points in four functionals, in PySCF (14 atoms): 1,084 s on 8 vCPUs (AMD EPYC).", "ωB97X-D3(BJ) relaxation of a complex, in PySCF (14 atoms): 1,601 s on 8 vCPUs (Intel Xeon).", "CCSD(T) in a triple-zeta basis, and MP2 in that and a quadruple-zeta one, in PySCF, 3 runs (4 to 10 atoms): 167 to 468 s each on 8 vCPUs (AMD EPYC).", "CCSD(T) in a triple-zeta basis, and MP2 in that and a quadruple-zeta one, in PySCF (10 atoms): 158 s on 4 vCPUs (AMD EPYC)."]}